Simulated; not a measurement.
{"series": "Core-level shifts of F in zircon, ZrSiO₄", "what_changes": "its site, its partner and the charge", "about": "These values are gathered from the members' own records, and the series may have further members that aren't given here. A pair of members is compared in the methods that have both. The methods disagree on it if two put it in opposite orders, each by more than any stated margin, and it's otherwise too close to tell if one is within that margin. Signs are counted likewise. A percentage is null where the mean size is within the margin. Agreement between methods doesn't show that they're right.", "quantities": [{"quantity": "its F 1s shift, against the line of F_O(+1) in the same crystal, in eV", "methods_and_checks": ["Each is a ΔSCF shift in VASP, with a whole core hole, on r²SCAN's structure in a cell of 180 sites, and is positive for a higher binding energy. A small v is a vacancy. This method missed its lab check: r²SCAN's shifts of hosts' atoms were a mean 56% off those measured for the same bonds at surfaces, at interfaces and in films, mostly too large at charged defects and too small at neutral ones, and its shifts of guests were 89% off. That of Si–H in silicon had the wrong sign, and no metal's line was checked."], "members": [{"member": "Al_Si–F_O(0)", "note": "The F has 1 Al at 1.76 Å and 2 Zr at 2.21 to 2.44 Å.", "r²SCAN": -1.13, "HSE06": -1.15, "PBEsol": -1.08}, {"member": "F_O–H_i(0)", "note": "The F has 1 Si at 2.12 Å, 2 Zr at 2.19 to 2.25 Å and 7 O at 2.37 to 2.74 Å.", "r²SCAN": -3.14, "HSE06": -3.16, "PBEsol": -2.96}, {"member": "F_O–La_Zr(0)", "note": "The F has 1 Si at 1.65 Å, 1 La at 2.41 Å and 1 Zr at 2.46 Å.", "r²SCAN": -0.33, "HSE06": -0.33, "PBEsol": -0.31}, {"member": "F_O–N_O(0)", "note": "The F has 1 Si at 1.71 Å and 2 Zr at 2.24 to 2.59 Å.", "r²SCAN": -0.86, "HSE06": -0.89, "PBEsol": -0.83}, {"member": "F_O–P_Si(0)", "note": "The F has 2 Zr at 2.08 to 2.22 Å and 2 O at 2.41 to 2.47 Å.", "r²SCAN": -3.29, "HSE06": -3.3, "PBEsol": -3.13}, {"member": "F_O–Y_Zr(0)", "note": "The F has 1 Si at 1.66 Å, 1 Y at 2.33 Å and 1 Zr at 2.49 Å.", "r²SCAN": -0.3, "HSE06": -0.32, "PBEsol": -0.29}, {"member": "F_O–v_O(+1)", "note": "The F has 1 Si at 1.78 Å and 2 Zr at 2.28 to 2.48 Å.", "r²SCAN": -1.11, "HSE06": -1.15, "PBEsol": -1.06}, {"member": "F_O–v_O(+3)", "note": "The F has 2 Zr at 2.11 to 2.22 Å and 2 O at 2.43 to 2.54 Å.", "r²SCAN": -2.71, "HSE06": -2.71, "PBEsol": -2.57}, {"member": "F_O–v_O(-1)", "note": "The F has 2 Zr at 2.09 to 2.28 Å, 1 O at 2.42 Å and 1 Si at 2.42 Å.", "r²SCAN": -3.54, "HSE06": -3.58, "PBEsol": -3.34}, {"member": "F_O–v_Si(-3)", "note": "The F has 2 Zr at 2.04 to 2.23 Å and 2 O at 2.41 to 2.59 Å.", "r²SCAN": -4.39, "HSE06": -4.43, "PBEsol": -4.19}, {"member": "F_O–v_Zr(-1)", "note": "The F has 1 Si at 1.62 Å and 1 Zr at 2.45 Å.", "r²SCAN": -1.69, "HSE06": -1.71, "PBEsol": -1.59}, {"member": "F_O–v_Zr(-3)", "note": "The F has 1 Si at 1.62 Å and 1 Zr at 2.42 Å.", "r²SCAN": -2.08, "HSE06": -2.11, "PBEsol": -1.98}], "agreement": {"margin": 0.1, "all methods": {"on_each_member's_sign": {"agree": 12, "disagree": 0}, "on_each_pair's_order": {"agree": 64, "disagree": 0, "too_close_to_tell": 2}}, "HSE06 against r²SCAN": {"on_each_member's_sign": {"agree": 12, "disagree": 0}, "on_each_pair's_order": {"agree": 64, "disagree": 0, "too_close_to_tell": 2}, "mean_difference": -0.0225, "mean_absolute_difference_as_percent_of_the_mean_size": 1.1, "mean_absolute_difference_in_changes_between_members_as_percent_of_their_mean_size": 1.0}, "PBEsol against r²SCAN": {"on_each_member's_sign": {"agree": 12, "disagree": 0}, "on_each_pair's_order": {"agree": 64, "disagree": 0, "too_close_to_tell": 2}, "mean_difference": 0.103, "mean_absolute_difference_as_percent_of_the_mean_size": 5.0, "mean_absolute_difference_in_changes_between_members_as_percent_of_their_mean_size": 5.3}}}]}